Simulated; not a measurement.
{"material": "amorphous As₂₂S₆₃.₂Te₁₄.₈", "family": "chalcogenide glasses", "design": {"Ge": 0, "As": 22, "Sb": 0, "Si": 0, "Ga": 0, "chalcogens": {"S": 81, "Te": 19}}, "nominal_atomic_percent": {"As": 22, "S": 63.18, "Te": 14.82}, "method": "One small cell of this glass, which a learned potential quenched from the melt. r²SCAN-D3 in the DFT code relaxed the atoms without spin, in a cell whose volume the potential had set, and HSE06 was run on the result. A gap lies between a cell's highest filled and lowest empty levels at Γ. The gap without tail states leaves about four orbitals per hundred atoms out of each band. The formation energy is from the elements' crystals, with no correction. The quench is many orders of magnitude faster than any real melt's, and the glass has no hydrogen or pores, so a deposited film may be denser or lighter. This composition may crystallise or unmix when it is really melted. In tests r²SCAN-D3 lowered the potential's resting cells by 20 to 75 meV/atom, so the potential's structures are approximate.", "check_against_measurements": "None of these values has been checked against measurements.", "atoms_in_the_cell": {"As": 18, "S": 52, "Te": 12}, "shows_crystalline_order": false, "formation_energy_ev_per_atom": 0.018, "r2scan_gap_ev": 0.534, "r2scan_gap_without_tail_states_ev": 1.66, "hse06_gap_ev": 0.989, "hse06_gap_without_tail_states_ev": 2.191, "relaxation": {"converged": true, "steps": 49, "energy_change_ev": -3.718, "largest_force_left_ev_per_angstrom": 0.036}, "structure_from_the_learned_potential": {"cubic_cell_side_angstrom": 13.225, "positions_angstrom": {"As": [[6.432, 6.701, 0.785], [8.673, 5.782, 1.565], [7.128, 8.823, 9.225], [8.081, 7.844, 6.074], [12.931, 11.316, 9.129], [5.725, 5.803, 10.967], [10.703, 0.435, 4.718], [1.664, 3.592, 10.989], [10.481, 10.132, 4.891], [1.456, 6.92, 4.663], [6.833, 1.675, 12.601], [6.119, 9.973, 3.708], [4.068, 8.8, 6.188], [2.023, 6.841, 10.921], [0.513, 1.423, 8.454], [5.612, 2.594, 9.644], [3.425, 0.665, 6.726], [6.487, 0.02, 7.334]], "S": [[4.868, 8.983, 9.623], [9.343, 12.024, 5.49], [2.042, 9.04, 5.162], [8.309, 3.591, 4.246], [4.827, 1.612, 11.554], [4.506, 12.48, 8.148], [12.165, 9.41, 1.246], [2.542, 5.112, 9.535], [10.053, 7.679, 7.229], [11.499, 6.137, 3.414], [4.384, 2.012, 1.889], [11.094, 0.569, 12.199], [8.193, 8.432, 2.456], [7.707, 5.418, 3.622], [6.275, 2.488, 1.519], [12.603, 7.76, 0.102], [7.288, 1.138, 9.162], [7.119, 4.079, 10.51], [1.008, 3.088, 4.898], [12.07, 10.781, 11.176], [10.969, 9.5, 7.051], [12.658, 12.753, 5.489], [13.178, 4.187, 6.214], [7.561, 10.705, 10.421], [2.653, 2.192, 8.231], [4.901, 10.001, 1.805], [0.825, 5.338, 12.174], [7.235, 7.222, 11.946], [10.404, 1.828, 6.463], [0.364, 7.911, 9.678], [5.255, 7.98, 4.425], [12.974, 3.0, 9.922], [4.995, 5.164, 13.021], [2.001, 10.68, 12.829], [5.412, 1.685, 6.21], [3.673, 6.836, 7.286], [7.172, 9.697, 7.099], [8.53, 9.737, 0.92], [4.757, 11.588, 4.7], [2.885, 3.912, 4.805], [1.062, 12.978, 9.907], [7.325, 6.209, 7.463], [10.471, 12.095, 11.28], [2.968, 12.412, 12.953], [2.164, 6.851, 2.529], [12.508, 7.631, 4.249], [12.612, 10.949, 4.547], [6.891, 12.727, 0.018], [10.549, 5.626, 11.005], [9.633, 11.256, 1.746], [9.024, 3.704, 0.62], [1.327, 9.667, 9.183]], "Te": [[10.67, 3.914, 5.259], [8.048, 13.072, 2.137], [12.781, 3.708, 2.254], [5.295, 10.729, 11.246], [3.336, 4.659, 2.487], [1.09, 1.717, 0.98], [11.255, 4.178, 13.039], [10.385, 7.62, 12.249], [4.039, 12.184, 2.375], [12.232, 13.121, 1.054], [5.315, 5.208, 6.578], [1.124, 10.339, 1.852]]}}, "structure_relaxed_by_dft": {"cubic_cell_side_angstrom": 13.225, "positions_angstrom": {"As": [[6.377, 6.555, 1.438], [8.799, 5.811, 1.902], [7.389, 9.348, 9.098], [8.013, 7.907, 6.043], [13.026, 11.371, 9.135], [5.237, 5.788, 11.714], [11.058, 0.763, 4.79], [1.87, 4.085, 10.948], [10.303, 10.399, 4.755], [1.379, 6.74, 5.087], [6.664, 1.853, 12.978], [5.826, 10.639, 3.685], [3.824, 9.17, 5.933], [2.141, 7.211, 10.174], [0.619, 1.49, 8.676], [5.668, 2.938, 9.824], [3.541, 0.68, 7.011], [6.686, 0.331, 7.637]], "S": [[5.286, 9.152, 9.849], [9.333, 12.431, 4.972], [1.726, 8.936, 4.988], [8.858, 3.351, 4.481], [4.909, 1.667, 11.646], [4.783, 12.672, 8.445], [12.806, 9.163, 1.163], [2.51, 5.258, 9.11], [10.075, 8.054, 7.098], [11.395, 5.619, 4.03], [3.773, 1.266, 1.703], [11.025, 13.05, 11.964], [7.682, 8.752, 2.332], [7.763, 4.883, 3.779], [5.746, 1.632, 1.919], [11.851, 7.377, 1.068], [7.506, 1.797, 9.214], [6.932, 4.591, 10.708], [0.549, 2.807, 5.472], [12.593, 10.322, 11.092], [10.535, 10.047, 7.009], [12.684, 12.605, 5.606], [13.104, 4.259, 6.775], [7.575, 11.557, 9.708], [2.689, 2.336, 8.409], [5.085, 10.809, 1.519], [1.111, 6.021, 11.838], [6.483, 7.472, 12.601], [10.611, 1.833, 6.718], [0.593, 8.013, 8.643], [5.067, 8.52, 4.18], [13.152, 3.062, 10.185], [5.157, 4.737, 0.465], [2.574, 10.273, 12.057], [5.375, 1.785, 6.347], [3.847, 7.229, 7.199], [6.996, 9.739, 6.893], [8.691, 9.603, 0.774], [4.013, 11.849, 4.445], [2.458, 3.266, 4.988], [1.425, 12.838, 9.724], [7.382, 6.329, 7.552], [10.73, 11.111, 11.391], [2.825, 12.22, 12.707], [2.308, 6.468, 2.996], [12.359, 7.241, 4.71], [12.4, 11.179, 4.186], [7.543, 12.951, 12.869], [10.916, 5.42, 11.174], [9.824, 11.118, 1.599], [8.889, 3.868, 0.706], [1.398, 9.882, 8.424]], "Te": [[10.626, 4.273, 6.079], [8.129, 12.814, 2.05], [0.074, 3.809, 1.241], [6.055, 10.908, 11.53], [2.724, 4.108, 2.679], [0.962, 1.303, 0.248], [10.876, 3.486, 12.668], [10.182, 7.295, 12.483], [3.075, 12.009, 2.068], [12.142, 12.898, 0.927], [5.364, 5.544, 6.508], [1.998, 8.92, 0.721]]}}, "run_times": ["a learned potential's quench at 0.5 K/ps in LAMMPS, 4 melts to a run, 4 runs (399 to 401 atoms): 7,306 to 7,444 s each on 4 vCPUs (AMD EPYC).", "a learned potential's quench of 6 small cells in LAMMPS (81 atoms): 334 s on 4 vCPUs (AMD EPYC).", "r²SCAN-D3 relaxation, 6 runs (81 to 82 atoms): 186 to 415 s each on 16 vCPUs (AMD EPYC).", "r²SCAN-D3 single point, 6 runs (81 to 82 atoms): 7 to 31 s each on 16 vCPUs (AMD EPYC, Intel Xeon).", "HSE06 single point, 6 runs (81 to 82 atoms): 17 to 54 s each on 16 vCPUs (AMD EPYC, Intel Xeon)."]}